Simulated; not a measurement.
{"material": "P4₂/nmc HfO₂(101) on Fm-3m ZrO₂(111)", "family": "junctions of semiconductors and insulators", "design": {"substrate": "ZrO2 Fm-3m", "film": "HfO2 P4_2/nmc", "fit": 1}, "method": "One abrupt interface between two stoichiometric slabs in vacuum, at 0 K, with the film strained to the substrate. Each crystal was relaxed beforehand in r²SCAN+rVV10 in VASP. The learned potential PET-MAD ranked its faces and endings, and with D3 chose the arrangement, and but for a ferromagnet set the film's thinning and inner displacements and each slab's far face, which DFT holds as they are. r²SCAN+rVV10 in our DFT code (PAW, 480 eV, dipole correction) relaxed up to 6 Å on each side of the interface, and the same atoms of each slab alone, for up to three pairs of endings. The values are those of the pair with the highest work of separation less what its two cuts cost in the potential. Band edges are those of the unstrained bulk crystals in HSE06, plus any spin–orbit shift from r²SCAN in VASP, lined up by the atoms' potentials in each slab's middle, and followed to the interface along any field there.", "check_against_measurements": {"summary": "The valence offsets were compared with published measurements on 103 pairs, whatever face was measured, and the conduction offsets on 40, many of them derived from measured gaps. They were 0.91 and 0.93 eV off (root mean square). Half of the valence offsets were within 0.38 eV, but 19 missed by over 1 eV, and the worst by 3.9 eV. Sorted afterwards, those with a face that is said to be made neutral by a partly filled plane, or with a warning of a field, did no better than predicting no change, and those with a gap of over 6 eV were about 1.2 eV off. The work and the dipole are unchecked. About a fifth of the library was added after this comparison: most of its magnets, ordered alloys and semimetals, every crystal of over 24 atoms, and those with Pr, Nd or a noble gas.", "properties": {"valence offset": {"bar": "missed, with a mean error in a change of 0.92 eV, against a bar of 0.35 and 1.76 for predicting no change", "least_change_taken_as_resolved": "0.95 eV"}, "conduction offset": {"bar": "missed, with a mean error in a change of 0.70 eV, against a bar of 0.35 and 1.42 for predicting no change", "least_change_taken_as_resolved": "0.95 eV"}}}, "known_limit": "Our DFT code often warns that a k-mesh, which is shifted off Γ, lacks the crystal's symmetry. For 107 bulk crystals with that warning, the HSE06 gaps were within 0.1 eV of VASP's. Its effect on the slabs is untested.", "warnings": ["Nothing tests whether the two crystals would react, or whether this interface could be grown. Other faces, endings or oxygen contents can give very different values."], "substrate": {"formula": "ZrO2", "space_group": "Fm-3m", "lattice_lengths_A": [5.081, 5.081, 5.081], "face": "(111)", "cells_in_the_ending": 1, "outer_planes_before_relaxing": "O, Zr at 0.7 Å, O at 1.5 Å, O at 2.9 Å", "hse06_gap_eV": 5.0, "spin_orbit_coupling_included": true, "bare_ionisation_energy_eV": 7.88, "bare_electron_affinity_eV": 2.88}, "film": {"formula": "HfO2", "space_group": "P4_2/nmc", "lattice_lengths_A": [3.564, 3.564, 5.152], "face": "(101)", "cells_in_the_ending": 1, "outer_planes_before_relaxing": "O₂, Hf₂ at 0.9 Å, O₂ at 1.6 Å, O₂ at 3.1 Å", "hse06_gap_eV": 6.3, "spin_orbit_coupling_included": true, "bare_ionisation_energy_eV": 8.33, "bare_electron_affinity_eV": 2.02}, "fit": "1 cell of HfO₂(101) on 2 of ZrO₂(111), with [010] along [10-1], in 22.4 Å² and 84 atoms; the film is strained by +0.8% and −0.7% in the plane and +0.4% along its normal", "values": {"valence_offset_eV": -0.32, "conduction_offset_eV": 0.99, "work_of_separation_J_per_m2": 2.88, "shortest_distance_across_A": 2.07, "interface_dipole_eV": 0.13, "alignment": "straddling (type I), with the lower conduction edge in ZrO₂ and the higher valence edge in ZrO₂"}, "standard_errors": {}, "definitions": {"valence_offset_eV": "The film's valence edge less the substrate's.", "conduction_offset_eV": "The film's conduction edge less the substrate's.", "work_of_separation_J_per_m2": "The energy to part the interface into two relaxed slabs, with the film still strained.", "shortest_distance_across_A": "The shortest distance between an atom of the substrate and one of the film.", "interface_dipole_eV": "How far joining raises the film's levels against the substrate's, from where a common vacuum level puts them."}, "search": ["the learned potential PET-MAD, with D3's dispersion, relaxed 32 placings, and has a work of separation of 2.86 J/m² for this one", "ZrO₂ ends, before relaxing and in one cell of its face, in O, Zr at 0.7 Å, O at 1.5 Å, O at 2.9 Å", "HfO₂ ends, before relaxing and in one cell of its face, in O₂, Hf₂ at 0.9 Å, O₂ at 1.6 Å, O₂ at 3.1 Å"], "other_endings": [], "bonding": "shortest distance across 2.07 Å (Hf–O, the film's atom first); contacts within 1.17 times their covalent radii and 0.7 Å of both atoms' shortest: Hf–O 8.9 per nm² at 2.07–2.35 Å, O–Zr 8.9 per nm² at 2.08–2.39 Å", "structure": {"cell_A": [[3.593, 0.0, 0.0], [0.0, 6.223, 0.0], [0.0, 0.0, 53.76]], "symbols": "O Zr O O Zr O O Zr O O Zr O O Zr O O Zr O O Zr O O Zr O O Zr O O Zr O O Zr O O Zr O O Zr O O Zr O O O Hf Hf O O O O Hf Hf O O O O Hf Hf O O O O Hf Hf O O O O Hf Hf O O O O Hf Hf O O O O Hf Hf O O", "substrate_atoms": 42, "positions_from_the_learned_potential_A": [[0.0, 2.07, 6.96], [3.59, 6.21, 7.75], [1.8, 1.04, 8.49], [0.0, 6.22, 9.9], [1.79, 1.03, 10.65], [0.0, 2.07, 11.38], [1.8, 1.04, 12.85], [0.0, 2.07, 13.58], [3.59, 0.0, 14.31], [0.0, 2.07, 15.78], [0.0, 0.0, 16.51], [1.8, 1.04, 17.25], [0.0, 0.0, 18.71], [1.8, 1.04, 19.45], [0.0, 2.07, 20.18], [1.8, 0.96, 21.6], [3.59, 2.1, 22.37], [0.0, 0.16, 23.22], [3.59, 2.29, 24.72], [3.59, 0.07, 25.32], [1.79, 0.91, 25.96], [1.8, 5.19, 6.96], [1.79, 3.1, 7.75], [0.0, 4.15, 8.49], [1.8, 3.11, 9.9], [3.59, 4.15, 10.65], [1.8, 5.18, 11.38], [3.59, 4.15, 12.85], [1.8, 5.19, 13.58], [1.8, 3.11, 14.31], [1.8, 5.19, 15.78], [1.8, 3.11, 16.51], [3.59, 4.15, 17.25], [1.8, 3.11, 18.71], [0.0, 4.15, 19.45], [1.8, 5.19, 20.18], [3.59, 4.25, 21.71], [1.79, 5.22, 22.37], [1.8, 3.0, 23.03], [1.8, 5.07, 24.48], [1.79, 3.18, 25.33], [0.0, 4.42, 26.22], [3.57, 2.8, 46.8], [1.79, 5.62, 46.58], [1.8, 1.63, 45.87], [3.58, 4.67, 45.96], [0.0, 0.78, 45.28], [1.79, 3.49, 45.04], [3.59, 4.86, 43.89], [1.79, 1.37, 43.63], [1.79, 3.63, 43.0], [3.59, 0.5, 43.03], [3.59, 2.78, 42.42], [1.79, 5.49, 42.14], [3.59, 0.67, 40.96], [1.79, 3.34, 40.66], [1.79, 5.62, 40.08], [3.59, 2.52, 40.06], [3.59, 4.79, 39.49], [1.79, 1.25, 39.19], [3.59, 2.68, 38.01], [1.79, 5.36, 37.72], [1.79, 1.41, 37.13], [3.59, 4.54, 37.12], [3.59, 0.58, 36.54], [1.79, 3.26, 36.24], [3.59, 4.7, 35.07], [1.79, 1.15, 34.78], [1.79, 3.42, 34.19], [3.59, 0.33, 34.18], [3.59, 2.6, 33.6], [1.79, 5.27, 33.3], [0.0, 0.47, 32.13], [1.79, 3.14, 31.83], [1.79, 5.41, 31.24], [3.58, 2.32, 31.22], [3.58, 4.57, 30.66], [1.8, 1.03, 30.35], [0.01, 2.45, 29.17], [1.79, 5.12, 28.89], [1.79, 1.17, 28.29], [3.58, 4.3, 28.28], [3.59, 0.32, 27.72], [1.8, 3.03, 27.41]], "relaxed_positions_A": [[0.0, 2.07, 6.96], [3.59, 6.21, 7.75], [1.8, 1.04, 8.49], [0.0, 6.22, 9.9], [1.79, 1.03, 10.65], [0.0, 2.07, 11.38], [1.8, 1.04, 12.85], [0.0, 2.07, 13.58], [3.59, 0.0, 14.31], [0.0, 2.07, 15.78], [0.0, 0.0, 16.51], [1.8, 1.04, 17.25], [0.0, 0.0, 18.71], [1.8, 1.04, 19.45], [0.0, 2.07, 20.18], [1.8, 0.96, 21.6], [3.59, 2.1, 22.38], [0.0, 0.15, 23.23], [3.59, 2.29, 24.71], [3.59, 0.06, 25.34], [1.79, 0.92, 25.96], [1.8, 5.19, 6.96], [1.79, 3.1, 7.75], [0.0, 4.15, 8.49], [1.8, 3.11, 9.9], [3.59, 4.15, 10.65], [1.8, 5.18, 11.38], [3.59, 4.15, 12.85], [1.8, 5.19, 13.58], [1.8, 3.11, 14.31], [1.8, 5.19, 15.78], [1.8, 3.11, 16.51], [3.59, 4.15, 17.25], [1.8, 3.11, 18.71], [0.0, 4.15, 19.45], [1.8, 5.19, 20.18], [3.59, 4.25, 21.71], [1.8, 5.22, 22.38], [1.8, 3.0, 23.02], [1.8, 5.07, 24.49], [1.8, 3.18, 25.35], [0.0, 4.41, 26.23], [3.58, 2.79, 46.81], [1.8, 5.6, 46.59], [1.81, 1.61, 45.87], [3.59, 4.65, 45.96], [0.0, 0.76, 45.28], [1.79, 3.48, 45.05], [3.59, 4.84, 43.9], [1.8, 1.35, 43.64], [1.79, 3.61, 43.0], [3.59, 0.49, 43.04], [3.59, 2.76, 42.42], [1.8, 5.47, 42.14], [3.59, 0.65, 40.96], [1.79, 3.33, 40.67], [1.79, 5.6, 40.08], [3.59, 2.5, 40.07], [3.59, 4.78, 39.49], [1.8, 1.23, 39.19], [3.59, 2.67, 38.02], [1.79, 5.34, 37.73], [1.79, 1.39, 37.14], [3.59, 4.52, 37.13], [3.59, 0.57, 36.55], [1.8, 3.24, 36.25], [3.59, 4.68, 35.08], [1.79, 1.13, 34.78], [1.79, 3.41, 34.2], [3.59, 0.31, 34.18], [3.59, 2.58, 33.6], [1.8, 5.26, 33.31], [0.0, 0.45, 32.13], [1.79, 3.13, 31.83], [1.79, 5.39, 31.25], [3.59, 2.3, 31.24], [3.59, 4.56, 30.66], [1.8, 1.02, 30.36], [0.01, 2.43, 29.18], [1.79, 5.12, 28.89], [1.79, 1.16, 28.31], [3.58, 4.29, 28.29], [3.59, 0.32, 27.72], [1.8, 3.02, 27.42]], "largest_force_eV_per_A": 0.015}, "run_times": ["structure search with the learned potential PET-MAD and D3 (84 atoms): 194 s on 16 vCPUs (AMD EPYC).", "r²SCAN+rVV10 potentials and edges of a bulk crystal in our DFT code, 2 runs (3 to 6 atoms): 3 to 4 s each on 16 vCPUs (AMD EPYC).", "HSE06 band edges of a bulk crystal in our DFT code, 2 runs (3 to 6 atoms): 7 s each on 16 vCPUs (AMD EPYC, Intel Xeon).", "r²SCAN+rVV10 relaxation of a slab in our DFT code, 3 runs (42 to 84 atoms): 43 to 250 s each on 16 vCPUs (AMD EPYC, Intel Xeon).", "r²SCAN+rVV10 single point of a slab in our DFT code, 3 runs (42 to 84 atoms): 15 to 86 s each on 16 vCPUs (AMD EPYC, Intel Xeon)."]}